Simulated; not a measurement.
{"series": "Thermal ALD from [Cu(Me-amd)]2 and Al(CH3)3", "what_changes": "the film or its face", "about": "These values are gathered from the members' own records, and the series may have further members that aren't given here. A pair of members is compared in the methods that have both. The methods disagree on it if two put it in opposite orders, each by more than any stated margin, and it's otherwise too close to tell if one is within that margin. Signs are counted likewise. A percentage is null where the mean size is within the margin. Agreement between methods doesn't show that they're right.", "quantities": [{"quantity": "the lowest temperature at which the precursor by itself goes on depositing its metal, or a carbide, nitride, oxide or phosphide of it, in K", "methods_and_checks": ["Our own mean-field simulations of thermal ALD on one face of the film, every 25 °C from 50 to 650 °C, with rate constants from plane-wave DFT: rev-vdW-DF2's structures and vibrations, and each functional's single points. Doses are 10 Pa of the precursor for 2 s and 100 Pa of each co-reactant for 10 s. optB88-vdW is close kin to rev-vdW-DF2, and RPBE has no dispersion, which can give a molecule a false barrier to landing. The model has only the film's own surface and buries free carbon only where a quantity says so, so it can miss the decomposition that ends a real window. It assumes that by-products never return, so that an uphill cycle can run, that a dose of Si or B limits itself, and that just one layer of a compound film can react in a cycle, and mixes freely. It also assumes that H and a co-reactant's own species don't crowd the precursor's, though in DFT's layers they do. Many windows rest on that, so a note gives rev-vdW-DF2's value with shared crowding where it differs. Each cycle has its own list of steps, whose choice can change a carbon-bearing precursor's growth hundreds of times, and decide whether there is any. A full layer can jam, since a step's products need their whole size in it, which can give a false lack of growth. Growth can be very sensitive to those sizes: making one residue 7% smaller cut one cycle's a hundredfold, and giving fragments that differ only in H their own sizes, in place of one, moved some onsets by over 200 K, in several functionals alike. Growth counts as the film's where it's near its composition, the precursor doesn't go on depositing with its residues, and no one foreign solid stays favoured, with over one atom a nm² of its foreign elements on the face, through all the doses (in unlimited growth, the precursor's) of the last cycle, or of most of the last ones where they swing. One usually is after some dose, so a real film may be impure. Growth doesn't count as self-limited where a longer dose of the precursor, or of a co-reactant with Al or Zn, was found to raise the deposit steeply, to several layers. All four functionals put every checked deposition from a halide, a carbonyl or RuO4 too far uphill, by about half of its enthalpy's mean size, so a lack of growth, or etching, may be false even where they agree. This model missed our pass mark against published processes (70% of each outcome right, and temperatures within 50 K, better than guessing their median and 75% in order). So did an earlier version, whose cases guided its changes. It ran at its own doses, on flat faces, and is fitted to no case, but wasn't built blind to any. Growth counted, self-limited or not, at any temperature that the paper tried, unless one foreign solid stayed favoured. The figures are rev-vdW-DF2's. Its new cases are too few for a pass. Of 6 processes that grew the metal, it grew it in 3, but all of those are just old cases with one more dose. In 6 that grew an oxide or a nitride, it grew no metal, but nothing else either. For 7 precursors, its temperatures of decomposition were a mean 219 K from the published ones (42% of the absolute temperature; +162 K with its sign), or 120 K (23%; +40 K) if their carbon can become graphite, against 85 K for guessing their median. Many of the published ones are only upper bounds, and one is disputed. On the old cases, which are no test of the changes, it grew the metal in 19 of the 24 that did (RPBE in 4, and rev-vdW-DF2 in 2 if every adsorbate crowds every other), and wrongly in 3 of the 11 that didn't. It was off by 78 K (16%; +58 K) in 18 lowest reported temperatures of growth, against 47 K for guessing, and by 267 K (50%; +255 K) in 8 of decomposition, or 126 K (24%; +37 K) with graphite, against 86 K. Temperatures outside 50 to 650 °C count as those ends, and without graphite 9 of the 15 precursors didn't decompose below 650 °C. Most of the processes that grew the metal burn the ligands of Ru, Rh or Ir, and none confirms the model's growth from a chloride, or of a silicide or an aluminide. The model also missed our pass mark on published processes for Co, Cu, Ni, Pt, W and four nitrides, with no silicide or aluminide among them. They were listed beforehand, but the model was then changed after runs on closely related cycles, and a few weren't calculated. In rev-vdW-DF2 it grew the metal in 13 of 15 that did (7 if every adsorbate crowds every other, and 4 in RPBE), though two of those were only a Cu precursor's own decomposition. The count stayed at 13 until more of nitrogen's steps were added, which made it 14, but that came after these results had been seen, so the gain is no test. It grew the metal in just 2 of 12 more that had been set aside as poorer tests. It grew a conducting nitride in 2 of 10 that did, and only from 450 °C. Of 28 that gave an oxide, another nitride or nothing, it wrongly grew the conductor in 11 (4 with that crowding), and nothing in 14. With O₂ or O₃ as the only co-reactant, all 12 processes of Co, Cu, Ni and W really gave oxides, but it gave the metal in 7. It was off by a mean 122 K (23% of the absolute temperature; +89 K with its sign) in 11 lowest reported temperatures of growth, most of all on the nitrides, against 79 K for guessing their median. In 11 temperatures of decomposition, many only bounds and none on Cu or Ni, it was off by 264 K (51%; +264 K), or 135 K (26%; +84 K) with graphite, against 66 K. Those figures count as 650 °C the 2 that didn't grow below that, and the 7 that didn't decompose (1 with graphite)."], "members": [{"member": "Cu(111)", "note": "As the precursor lands, a ligand already lets go of much of its hold on the metal, so its binding includes that, and its first barriers aren't those of the whole molecule. Whether a search finds such a form is partly chance, and can make similar precursors' binding differ by over 2 eV. The precursor's carbon has no sink in the model's main runs, so any that stays shuts the face, and limits the growth by assumption. A lack of deposition by the precursor alone, or a window's upper end, is therefore no sign that it's stable. In the other limit, if its carbon can also become graphite with no barrier, which may be too easy, the precursor alone first goes on depositing at 125 °C in rev-vdW-DF2. Only bare C atoms and chains become graphite, so any other fragments can jam the face, and delay that by over 100 K.", "rev-vdW-DF2": 398.0, "r²SCAN+rVV10": 348.0, "optB88-vdW": 398.0, "RPBE": 698.0}, {"member": "η₂-CuAl(001)", "note": "Any metal from the precursor by itself grows at this compound face's rates, though it would soon cover the face, so such growth may be false. As the precursor lands, a ligand already lets go of much of its hold on the metal, so its binding includes that, and its first barriers aren't those of the whole molecule. Whether a search finds such a form is partly chance, and can make similar precursors' binding differ by over 2 eV. The precursor's carbon has no sink in the model's main runs, so any that stays shuts the face, and limits the growth by assumption. A lack of deposition by the precursor alone, or a window's upper end, is therefore no sign that it's stable. In the other limit, if its carbon can also become graphite with no barrier, which may be too easy, the precursor alone first goes on depositing at 225 °C in rev-vdW-DF2. Only bare C atoms and chains become graphite, so any other fragments can jam the face, and delay that by over 100 K. Near or below the simulated amounts of CH3*, DFT's layers rebuild the face or react, so their saturation is unsure, and a real face may go on reacting.", "rev-vdW-DF2": 498.0, "r²SCAN+rVV10": 548.0, "optB88-vdW": 498.0, "RPBE": 523.0}, {"member": "θ-CuAl₂(001)", "note": "No temperature can be given in RPBE. With shared crowding, none. Any metal from the precursor by itself grows at this compound face's rates, though it would soon cover the face, so such growth may be false. As the precursor lands, a ligand already lets go of much of its hold on the metal, so its binding includes that, and its first barriers aren't those of the whole molecule. Whether a search finds such a form is partly chance, and can make similar precursors' binding differ by over 2 eV. The precursor's carbon has no sink in the model's main runs, so any that stays shuts the face, and limits the growth by assumption. A lack of deposition by the precursor alone, or a window's upper end, is therefore no sign that it's stable. In the other limit, if its carbon can also become graphite with no barrier, which may be too easy, the precursor alone first goes on depositing at 625 °C in rev-vdW-DF2. Only bare C atoms and chains become graphite, so any other fragments can jam the face, and delay that by over 100 K. Near or below the simulated amounts of Cu* and N*, DFT's layers rebuild the face or react, so their saturation is unsure, and a real face may go on reacting.", "rev-vdW-DF2": 848.0, "r²SCAN+rVV10": 923.0, "optB88-vdW": 873.0}, {"member": "θ-CuAl₂(101)", "note": "With shared crowding, 523 K. Any metal from the precursor by itself grows at this compound face's rates, though it would soon cover the face, so such growth may be false. As the precursor lands, a ligand already lets go of much of its hold on the metal, so its binding includes that, and its first barriers aren't those of the whole molecule. Whether a search finds such a form is partly chance, and can make similar precursors' binding differ by over 2 eV. The precursor's carbon has no sink in the model's main runs, so any that stays shuts the face, and limits the growth by assumption. A lack of deposition by the precursor alone, or a window's upper end, is therefore no sign that it's stable. In the other limit, if its carbon can also become graphite with no barrier, which may be too easy, the precursor alone first goes on depositing at 400 °C in rev-vdW-DF2. Only bare C atoms and chains become graphite, so any other fragments can jam the face, and delay that by over 100 K. Near or below the simulated amounts of Cu*, Me-amd*, C* and N*, DFT's layers rebuild the face or react, so their saturation is unsure, and a real face may go on reacting.", "rev-vdW-DF2": 673.0, "r²SCAN+rVV10": 723.0, "optB88-vdW": 423.0, "RPBE": 523.0}], "agreement": {"margin": 25.0, "all methods but RPBE": {"on_each_member's_sign": {"agree": 4, "disagree": 0}, "on_each_pair's_order": {"agree": 4, "disagree": 1, "too_close_to_tell": 1}}, "all methods": {"on_each_member's_sign": {"agree": 4, "disagree": 0}, "on_each_pair's_order": {"agree": 3, "disagree": 3}}, "r²SCAN+rVV10 against rev-vdW-DF2": {"on_each_member's_sign": {"agree": 4, "disagree": 0}, "on_each_pair's_order": {"agree": 6, "disagree": 0}, "mean_difference": 31.2, "mean_absolute_difference_as_percent_of_the_mean_size": 9.3, "mean_absolute_difference_in_changes_between_members_as_percent_of_their_mean_size": 24.6}, "optB88-vdW against rev-vdW-DF2": {"on_each_member's_sign": {"agree": 4, "disagree": 0}, "on_each_pair's_order": {"agree": 4, "disagree": 1, "too_close_to_tell": 1}, "mean_difference": -56.2, "mean_absolute_difference_as_percent_of_the_mean_size": 11.4, "mean_absolute_difference_in_changes_between_members_as_percent_of_their_mean_size": 54.1}, "RPBE against rev-vdW-DF2": {"on_each_member's_sign": {"agree": 3, "disagree": 0}, "on_each_pair's_order": {"agree": 0, "disagree": 2, "too_close_to_tell": 1}, "mean_difference": 58.3, "mean_absolute_difference_as_percent_of_the_mean_size": 30.3, "mean_absolute_difference_in_changes_between_members_as_percent_of_their_mean_size": 163.6}}}, {"quantity": "the lowest temperature at which one dose of the precursor by itself leaves a C atom a nm² in broken ligands, in K", "methods_and_checks": ["Our own mean-field simulations of thermal ALD on one face of the film, every 25 °C from 50 to 650 °C, with rate constants from plane-wave DFT: rev-vdW-DF2's structures and vibrations, and each functional's single points. Doses are 10 Pa of the precursor for 2 s and 100 Pa of each co-reactant for 10 s. optB88-vdW is close kin to rev-vdW-DF2, and RPBE has no dispersion, which can give a molecule a false barrier to landing. The model has only the film's own surface and buries free carbon only where a quantity says so, so it can miss the decomposition that ends a real window. It assumes that by-products never return, so that an uphill cycle can run, that a dose of Si or B limits itself, and that just one layer of a compound film can react in a cycle, and mixes freely. It also assumes that H and a co-reactant's own species don't crowd the precursor's, though in DFT's layers they do. Many windows rest on that, so a note gives rev-vdW-DF2's value with shared crowding where it differs. Each cycle has its own list of steps, whose choice can change a carbon-bearing precursor's growth hundreds of times, and decide whether there is any. A full layer can jam, since a step's products need their whole size in it, which can give a false lack of growth. Growth can be very sensitive to those sizes: making one residue 7% smaller cut one cycle's a hundredfold, and giving fragments that differ only in H their own sizes, in place of one, moved some onsets by over 200 K, in several functionals alike. Growth counts as the film's where it's near its composition, the precursor doesn't go on depositing with its residues, and no one foreign solid stays favoured, with over one atom a nm² of its foreign elements on the face, through all the doses (in unlimited growth, the precursor's) of the last cycle, or of most of the last ones where they swing. One usually is after some dose, so a real film may be impure. Growth doesn't count as self-limited where a longer dose of the precursor, or of a co-reactant with Al or Zn, was found to raise the deposit steeply, to several layers. All four functionals put every checked deposition from a halide, a carbonyl or RuO4 too far uphill, by about half of its enthalpy's mean size, so a lack of growth, or etching, may be false even where they agree. This model missed our pass mark against published processes (70% of each outcome right, and temperatures within 50 K, better than guessing their median and 75% in order). So did an earlier version, whose cases guided its changes. It ran at its own doses, on flat faces, and is fitted to no case, but wasn't built blind to any. Growth counted, self-limited or not, at any temperature that the paper tried, unless one foreign solid stayed favoured. The figures are rev-vdW-DF2's. Its new cases are too few for a pass. Of 6 processes that grew the metal, it grew it in 3, but all of those are just old cases with one more dose. In 6 that grew an oxide or a nitride, it grew no metal, but nothing else either. For 7 precursors, its temperatures of decomposition were a mean 219 K from the published ones (42% of the absolute temperature; +162 K with its sign), or 120 K (23%; +40 K) if their carbon can become graphite, against 85 K for guessing their median. Many of the published ones are only upper bounds, and one is disputed. On the old cases, which are no test of the changes, it grew the metal in 19 of the 24 that did (RPBE in 4, and rev-vdW-DF2 in 2 if every adsorbate crowds every other), and wrongly in 3 of the 11 that didn't. It was off by 78 K (16%; +58 K) in 18 lowest reported temperatures of growth, against 47 K for guessing, and by 267 K (50%; +255 K) in 8 of decomposition, or 126 K (24%; +37 K) with graphite, against 86 K. Temperatures outside 50 to 650 °C count as those ends, and without graphite 9 of the 15 precursors didn't decompose below 650 °C. Most of the processes that grew the metal burn the ligands of Ru, Rh or Ir, and none confirms the model's growth from a chloride, or of a silicide or an aluminide. The model also missed our pass mark on published processes for Co, Cu, Ni, Pt, W and four nitrides, with no silicide or aluminide among them. They were listed beforehand, but the model was then changed after runs on closely related cycles, and a few weren't calculated. In rev-vdW-DF2 it grew the metal in 13 of 15 that did (7 if every adsorbate crowds every other, and 4 in RPBE), though two of those were only a Cu precursor's own decomposition. The count stayed at 13 until more of nitrogen's steps were added, which made it 14, but that came after these results had been seen, so the gain is no test. It grew the metal in just 2 of 12 more that had been set aside as poorer tests. It grew a conducting nitride in 2 of 10 that did, and only from 450 °C. Of 28 that gave an oxide, another nitride or nothing, it wrongly grew the conductor in 11 (4 with that crowding), and nothing in 14. With O₂ or O₃ as the only co-reactant, all 12 processes of Co, Cu, Ni and W really gave oxides, but it gave the metal in 7. It was off by a mean 122 K (23% of the absolute temperature; +89 K with its sign) in 11 lowest reported temperatures of growth, most of all on the nitrides, against 79 K for guessing their median. In 11 temperatures of decomposition, many only bounds and none on Cu or Ni, it was off by 264 K (51%; +264 K), or 135 K (26%; +84 K) with graphite, against 66 K. Those figures count as 650 °C the 2 that didn't grow below that, and the 7 that didn't decompose (1 with graphite)."], "members": [{"member": "Cu(111)", "note": "None up to 923 K in RPBE. As the precursor lands, a ligand already lets go of much of its hold on the metal, so its binding includes that, and its first barriers aren't those of the whole molecule. Whether a search finds such a form is partly chance, and can make similar precursors' binding differ by over 2 eV. The precursor's carbon has no sink in the model's main runs, so any that stays shuts the face, and limits the growth by assumption. A lack of deposition by the precursor alone, or a window's upper end, is therefore no sign that it's stable. In the other limit, if its carbon can also become graphite with no barrier, which may be too easy, the precursor alone first goes on depositing at 125 °C in rev-vdW-DF2. Only bare C atoms and chains become graphite, so any other fragments can jam the face, and delay that by over 100 K.", "rev-vdW-DF2": 398.0, "r²SCAN+rVV10": 423.0, "optB88-vdW": 698.0}, {"member": "η₂-CuAl(001)", "note": "None up to 923 K in RPBE. With shared crowding, 498 K. Any metal from the precursor by itself grows at this compound face's rates, though it would soon cover the face, so such growth may be false. As the precursor lands, a ligand already lets go of much of its hold on the metal, so its binding includes that, and its first barriers aren't those of the whole molecule. Whether a search finds such a form is partly chance, and can make similar precursors' binding differ by over 2 eV. The precursor's carbon has no sink in the model's main runs, so any that stays shuts the face, and limits the growth by assumption. A lack of deposition by the precursor alone, or a window's upper end, is therefore no sign that it's stable. In the other limit, if its carbon can also become graphite with no barrier, which may be too easy, the precursor alone first goes on depositing at 225 °C in rev-vdW-DF2. Only bare C atoms and chains become graphite, so any other fragments can jam the face, and delay that by over 100 K. Near or below the simulated amounts of CH3*, DFT's layers rebuild the face or react, so their saturation is unsure, and a real face may go on reacting.", "rev-vdW-DF2": 523.0, "r²SCAN+rVV10": 573.0, "optB88-vdW": 498.0}, {"member": "θ-CuAl₂(001)", "note": "Perhaps lower in rev-vdW-DF2, r²SCAN+rVV10, optB88-vdW and RPBE. Any metal from the precursor by itself grows at this compound face's rates, though it would soon cover the face, so such growth may be false. As the precursor lands, a ligand already lets go of much of its hold on the metal, so its binding includes that, and its first barriers aren't those of the whole molecule. Whether a search finds such a form is partly chance, and can make similar precursors' binding differ by over 2 eV. The precursor's carbon has no sink in the model's main runs, so any that stays shuts the face, and limits the growth by assumption. A lack of deposition by the precursor alone, or a window's upper end, is therefore no sign that it's stable. In the other limit, if its carbon can also become graphite with no barrier, which may be too easy, the precursor alone first goes on depositing at 625 °C in rev-vdW-DF2. Only bare C atoms and chains become graphite, so any other fragments can jam the face, and delay that by over 100 K. Near or below the simulated amounts of Cu* and N*, DFT's layers rebuild the face or react, so their saturation is unsure, and a real face may go on reacting.", "rev-vdW-DF2": 323.0, "r²SCAN+rVV10": 323.0, "optB88-vdW": 323.0, "RPBE": 323.0}, {"member": "θ-CuAl₂(101)", "note": "Any metal from the precursor by itself grows at this compound face's rates, though it would soon cover the face, so such growth may be false. As the precursor lands, a ligand already lets go of much of its hold on the metal, so its binding includes that, and its first barriers aren't those of the whole molecule. Whether a search finds such a form is partly chance, and can make similar precursors' binding differ by over 2 eV. The precursor's carbon has no sink in the model's main runs, so any that stays shuts the face, and limits the growth by assumption. A lack of deposition by the precursor alone, or a window's upper end, is therefore no sign that it's stable. In the other limit, if its carbon can also become graphite with no barrier, which may be too easy, the precursor alone first goes on depositing at 400 °C in rev-vdW-DF2. Only bare C atoms and chains become graphite, so any other fragments can jam the face, and delay that by over 100 K. Near or below the simulated amounts of Cu*, Me-amd*, C* and N*, DFT's layers rebuild the face or react, so their saturation is unsure, and a real face may go on reacting.", "rev-vdW-DF2": 398.0, "r²SCAN+rVV10": 373.0, "optB88-vdW": 398.0, "RPBE": 448.0}], "agreement": {"margin": 25.0, "all methods but RPBE": {"on_each_member's_sign": {"agree": 4, "disagree": 0}, "on_each_pair's_order": {"agree": 4, "disagree": 1, "too_close_to_tell": 1}}, "all methods": {"on_each_member's_sign": {"agree": 4, "disagree": 0}, "on_each_pair's_order": {"agree": 4, "disagree": 1, "too_close_to_tell": 1}}, "r²SCAN+rVV10 against rev-vdW-DF2": {"on_each_member's_sign": {"agree": 4, "disagree": 0}, "on_each_pair's_order": {"agree": 5, "disagree": 0, "too_close_to_tell": 1}, "mean_difference": 12.5, "mean_absolute_difference_as_percent_of_the_mean_size": 6.1, "mean_absolute_difference_in_changes_between_members_as_percent_of_their_mean_size": 41.7}, "optB88-vdW against rev-vdW-DF2": {"on_each_member's_sign": {"agree": 4, "disagree": 0}, "on_each_pair's_order": {"agree": 4, "disagree": 1, "too_close_to_tell": 1}, "mean_difference": 68.8, "mean_absolute_difference_as_percent_of_the_mean_size": 19.8, "mean_absolute_difference_in_changes_between_members_as_percent_of_their_mean_size": 162.5}, "RPBE against rev-vdW-DF2": {"on_each_member's_sign": {"agree": 2, "disagree": 0}, "on_each_pair's_order": {"agree": 1, "disagree": 0}, "mean_difference": 25.0, "mean_absolute_difference_as_percent_of_the_mean_size": 6.9, "mean_absolute_difference_in_changes_between_members_as_percent_of_their_mean_size": 66.7}}}, {"quantity": "the lowest temperature at which the precursor by itself goes on depositing if its carbon can also become graphite with no barrier, in K", "methods_and_checks": ["Our own mean-field simulations of thermal ALD on one face of the film, every 25 °C from 50 to 650 °C, with rate constants from plane-wave DFT: rev-vdW-DF2's structures and vibrations, and each functional's single points. Doses are 10 Pa of the precursor for 2 s and 100 Pa of each co-reactant for 10 s. optB88-vdW is close kin to rev-vdW-DF2, and RPBE has no dispersion, which can give a molecule a false barrier to landing. The model has only the film's own surface and buries free carbon only where a quantity says so, so it can miss the decomposition that ends a real window. It assumes that by-products never return, so that an uphill cycle can run, that a dose of Si or B limits itself, and that just one layer of a compound film can react in a cycle, and mixes freely. It also assumes that H and a co-reactant's own species don't crowd the precursor's, though in DFT's layers they do. Many windows rest on that, so a note gives rev-vdW-DF2's value with shared crowding where it differs. Each cycle has its own list of steps, whose choice can change a carbon-bearing precursor's growth hundreds of times, and decide whether there is any. A full layer can jam, since a step's products need their whole size in it, which can give a false lack of growth. Growth can be very sensitive to those sizes: making one residue 7% smaller cut one cycle's a hundredfold, and giving fragments that differ only in H their own sizes, in place of one, moved some onsets by over 200 K, in several functionals alike. Growth counts as the film's where it's near its composition, the precursor doesn't go on depositing with its residues, and no one foreign solid stays favoured, with over one atom a nm² of its foreign elements on the face, through all the doses (in unlimited growth, the precursor's) of the last cycle, or of most of the last ones where they swing. One usually is after some dose, so a real film may be impure. Growth doesn't count as self-limited where a longer dose of the precursor, or of a co-reactant with Al or Zn, was found to raise the deposit steeply, to several layers. All four functionals put every checked deposition from a halide, a carbonyl or RuO4 too far uphill, by about half of its enthalpy's mean size, so a lack of growth, or etching, may be false even where they agree. This model missed our pass mark against published processes (70% of each outcome right, and temperatures within 50 K, better than guessing their median and 75% in order). So did an earlier version, whose cases guided its changes. It ran at its own doses, on flat faces, and is fitted to no case, but wasn't built blind to any. Growth counted, self-limited or not, at any temperature that the paper tried, unless one foreign solid stayed favoured. The figures are rev-vdW-DF2's. Its new cases are too few for a pass. Of 6 processes that grew the metal, it grew it in 3, but all of those are just old cases with one more dose. In 6 that grew an oxide or a nitride, it grew no metal, but nothing else either. For 7 precursors, its temperatures of decomposition were a mean 219 K from the published ones (42% of the absolute temperature; +162 K with its sign), or 120 K (23%; +40 K) if their carbon can become graphite, against 85 K for guessing their median. Many of the published ones are only upper bounds, and one is disputed. On the old cases, which are no test of the changes, it grew the metal in 19 of the 24 that did (RPBE in 4, and rev-vdW-DF2 in 2 if every adsorbate crowds every other), and wrongly in 3 of the 11 that didn't. It was off by 78 K (16%; +58 K) in 18 lowest reported temperatures of growth, against 47 K for guessing, and by 267 K (50%; +255 K) in 8 of decomposition, or 126 K (24%; +37 K) with graphite, against 86 K. Temperatures outside 50 to 650 °C count as those ends, and without graphite 9 of the 15 precursors didn't decompose below 650 °C. Most of the processes that grew the metal burn the ligands of Ru, Rh or Ir, and none confirms the model's growth from a chloride, or of a silicide or an aluminide. The model also missed our pass mark on published processes for Co, Cu, Ni, Pt, W and four nitrides, with no silicide or aluminide among them. They were listed beforehand, but the model was then changed after runs on closely related cycles, and a few weren't calculated. In rev-vdW-DF2 it grew the metal in 13 of 15 that did (7 if every adsorbate crowds every other, and 4 in RPBE), though two of those were only a Cu precursor's own decomposition. The count stayed at 13 until more of nitrogen's steps were added, which made it 14, but that came after these results had been seen, so the gain is no test. It grew the metal in just 2 of 12 more that had been set aside as poorer tests. It grew a conducting nitride in 2 of 10 that did, and only from 450 °C. Of 28 that gave an oxide, another nitride or nothing, it wrongly grew the conductor in 11 (4 with that crowding), and nothing in 14. With O₂ or O₃ as the only co-reactant, all 12 processes of Co, Cu, Ni and W really gave oxides, but it gave the metal in 7. It was off by a mean 122 K (23% of the absolute temperature; +89 K with its sign) in 11 lowest reported temperatures of growth, most of all on the nitrides, against 79 K for guessing their median. In 11 temperatures of decomposition, many only bounds and none on Cu or Ni, it was off by 264 K (51%; +264 K), or 135 K (26%; +84 K) with graphite, against 66 K. Those figures count as 650 °C the 2 that didn't grow below that, and the 7 that didn't decompose (1 with graphite)."], "members": [{"member": "Cu(111)", "note": "As the precursor lands, a ligand already lets go of much of its hold on the metal, so its binding includes that, and its first barriers aren't those of the whole molecule. Whether a search finds such a form is partly chance, and can make similar precursors' binding differ by over 2 eV. The precursor's carbon has no sink in the model's main runs, so any that stays shuts the face, and limits the growth by assumption. A lack of deposition by the precursor alone, or a window's upper end, is therefore no sign that it's stable. In the other limit, if its carbon can also become graphite with no barrier, which may be too easy, the precursor alone first goes on depositing at 125 °C in rev-vdW-DF2. Only bare C atoms and chains become graphite, so any other fragments can jam the face, and delay that by over 100 K.", "rev-vdW-DF2": 398.0, "r²SCAN+rVV10": 348.0, "optB88-vdW": 398.0, "RPBE": 698.0}, {"member": "η₂-CuAl(001)", "note": "Any metal from the precursor by itself grows at this compound face's rates, though it would soon cover the face, so such growth may be false. As the precursor lands, a ligand already lets go of much of its hold on the metal, so its binding includes that, and its first barriers aren't those of the whole molecule. Whether a search finds such a form is partly chance, and can make similar precursors' binding differ by over 2 eV. The precursor's carbon has no sink in the model's main runs, so any that stays shuts the face, and limits the growth by assumption. A lack of deposition by the precursor alone, or a window's upper end, is therefore no sign that it's stable. In the other limit, if its carbon can also become graphite with no barrier, which may be too easy, the precursor alone first goes on depositing at 225 °C in rev-vdW-DF2. Only bare C atoms and chains become graphite, so any other fragments can jam the face, and delay that by over 100 K. Near or below the simulated amounts of CH3*, DFT's layers rebuild the face or react, so their saturation is unsure, and a real face may go on reacting.", "rev-vdW-DF2": 498.0, "r²SCAN+rVV10": 548.0, "optB88-vdW": 498.0, "RPBE": 523.0}, {"member": "θ-CuAl₂(001)", "note": "No temperature can be given in r²SCAN+rVV10, optB88-vdW and RPBE. With shared crowding, none. Any metal from the precursor by itself grows at this compound face's rates, though it would soon cover the face, so such growth may be false. As the precursor lands, a ligand already lets go of much of its hold on the metal, so its binding includes that, and its first barriers aren't those of the whole molecule. Whether a search finds such a form is partly chance, and can make similar precursors' binding differ by over 2 eV. The precursor's carbon has no sink in the model's main runs, so any that stays shuts the face, and limits the growth by assumption. A lack of deposition by the precursor alone, or a window's upper end, is therefore no sign that it's stable. In the other limit, if its carbon can also become graphite with no barrier, which may be too easy, the precursor alone first goes on depositing at 625 °C in rev-vdW-DF2. Only bare C atoms and chains become graphite, so any other fragments can jam the face, and delay that by over 100 K. Near or below the simulated amounts of Cu* and N*, DFT's layers rebuild the face or react, so their saturation is unsure, and a real face may go on reacting.", "rev-vdW-DF2": 898.0}, {"member": "θ-CuAl₂(101)", "note": "With shared crowding, 523 K. Any metal from the precursor by itself grows at this compound face's rates, though it would soon cover the face, so such growth may be false. As the precursor lands, a ligand already lets go of much of its hold on the metal, so its binding includes that, and its first barriers aren't those of the whole molecule. Whether a search finds such a form is partly chance, and can make similar precursors' binding differ by over 2 eV. The precursor's carbon has no sink in the model's main runs, so any that stays shuts the face, and limits the growth by assumption. A lack of deposition by the precursor alone, or a window's upper end, is therefore no sign that it's stable. In the other limit, if its carbon can also become graphite with no barrier, which may be too easy, the precursor alone first goes on depositing at 400 °C in rev-vdW-DF2. Only bare C atoms and chains become graphite, so any other fragments can jam the face, and delay that by over 100 K. Near or below the simulated amounts of Cu*, Me-amd*, C* and N*, DFT's layers rebuild the face or react, so their saturation is unsure, and a real face may go on reacting.", "rev-vdW-DF2": 673.0, "r²SCAN+rVV10": 723.0, "optB88-vdW": 423.0, "RPBE": 523.0}], "agreement": {"margin": 25.0, "all methods but RPBE": {"on_each_member's_sign": {"agree": 3, "disagree": 0}, "on_each_pair's_order": {"agree": 1, "disagree": 1, "too_close_to_tell": 1}}, "all methods": {"on_each_member's_sign": {"agree": 3, "disagree": 0}, "on_each_pair's_order": {"agree": 0, "disagree": 3}}, "r²SCAN+rVV10 against rev-vdW-DF2": {"on_each_member's_sign": {"agree": 3, "disagree": 0}, "on_each_pair's_order": {"agree": 3, "disagree": 0}, "mean_difference": 16.7, "mean_absolute_difference_as_percent_of_the_mean_size": 9.6, "mean_absolute_difference_in_changes_between_members_as_percent_of_their_mean_size": 36.4}, "optB88-vdW against rev-vdW-DF2": {"on_each_member's_sign": {"agree": 3, "disagree": 0}, "on_each_pair's_order": {"agree": 1, "disagree": 1, "too_close_to_tell": 1}, "mean_difference": -83.3, "mean_absolute_difference_as_percent_of_the_mean_size": 15.9, "mean_absolute_difference_in_changes_between_members_as_percent_of_their_mean_size": 90.9}, "RPBE against rev-vdW-DF2": {"on_each_member's_sign": {"agree": 3, "disagree": 0}, "on_each_pair's_order": {"agree": 0, "disagree": 2, "too_close_to_tell": 1}, "mean_difference": 58.3, "mean_absolute_difference_as_percent_of_the_mean_size": 30.3, "mean_absolute_difference_in_changes_between_members_as_percent_of_their_mean_size": 163.6}}}, {"quantity": "the width of the film's window of self-limited growth up to 400 °C, in K (25 for each temperature in it)", "methods_and_checks": ["Our own mean-field simulations of thermal ALD on one face of the film, every 25 °C from 50 to 650 °C, with rate constants from plane-wave DFT: rev-vdW-DF2's structures and vibrations, and each functional's single points. Doses are 10 Pa of the precursor for 2 s and 100 Pa of each co-reactant for 10 s. optB88-vdW is close kin to rev-vdW-DF2, and RPBE has no dispersion, which can give a molecule a false barrier to landing. The model has only the film's own surface and buries free carbon only where a quantity says so, so it can miss the decomposition that ends a real window. It assumes that by-products never return, so that an uphill cycle can run, that a dose of Si or B limits itself, and that just one layer of a compound film can react in a cycle, and mixes freely. It also assumes that H and a co-reactant's own species don't crowd the precursor's, though in DFT's layers they do. Many windows rest on that, so a note gives rev-vdW-DF2's value with shared crowding where it differs. Each cycle has its own list of steps, whose choice can change a carbon-bearing precursor's growth hundreds of times, and decide whether there is any. A full layer can jam, since a step's products need their whole size in it, which can give a false lack of growth. Growth can be very sensitive to those sizes: making one residue 7% smaller cut one cycle's a hundredfold, and giving fragments that differ only in H their own sizes, in place of one, moved some onsets by over 200 K, in several functionals alike. Growth counts as the film's where it's near its composition, the precursor doesn't go on depositing with its residues, and no one foreign solid stays favoured, with over one atom a nm² of its foreign elements on the face, through all the doses (in unlimited growth, the precursor's) of the last cycle, or of most of the last ones where they swing. One usually is after some dose, so a real film may be impure. Growth doesn't count as self-limited where a longer dose of the precursor, or of a co-reactant with Al or Zn, was found to raise the deposit steeply, to several layers. All four functionals put every checked deposition from a halide, a carbonyl or RuO4 too far uphill, by about half of its enthalpy's mean size, so a lack of growth, or etching, may be false even where they agree. This model missed our pass mark against published processes (70% of each outcome right, and temperatures within 50 K, better than guessing their median and 75% in order). So did an earlier version, whose cases guided its changes. It ran at its own doses, on flat faces, and is fitted to no case, but wasn't built blind to any. Growth counted, self-limited or not, at any temperature that the paper tried, unless one foreign solid stayed favoured. The figures are rev-vdW-DF2's. Its new cases are too few for a pass. Of 6 processes that grew the metal, it grew it in 3, but all of those are just old cases with one more dose. In 6 that grew an oxide or a nitride, it grew no metal, but nothing else either. For 7 precursors, its temperatures of decomposition were a mean 219 K from the published ones (42% of the absolute temperature; +162 K with its sign), or 120 K (23%; +40 K) if their carbon can become graphite, against 85 K for guessing their median. Many of the published ones are only upper bounds, and one is disputed. On the old cases, which are no test of the changes, it grew the metal in 19 of the 24 that did (RPBE in 4, and rev-vdW-DF2 in 2 if every adsorbate crowds every other), and wrongly in 3 of the 11 that didn't. It was off by 78 K (16%; +58 K) in 18 lowest reported temperatures of growth, against 47 K for guessing, and by 267 K (50%; +255 K) in 8 of decomposition, or 126 K (24%; +37 K) with graphite, against 86 K. Temperatures outside 50 to 650 °C count as those ends, and without graphite 9 of the 15 precursors didn't decompose below 650 °C. Most of the processes that grew the metal burn the ligands of Ru, Rh or Ir, and none confirms the model's growth from a chloride, or of a silicide or an aluminide. The model also missed our pass mark on published processes for Co, Cu, Ni, Pt, W and four nitrides, with no silicide or aluminide among them. They were listed beforehand, but the model was then changed after runs on closely related cycles, and a few weren't calculated. In rev-vdW-DF2 it grew the metal in 13 of 15 that did (7 if every adsorbate crowds every other, and 4 in RPBE), though two of those were only a Cu precursor's own decomposition. The count stayed at 13 until more of nitrogen's steps were added, which made it 14, but that came after these results had been seen, so the gain is no test. It grew the metal in just 2 of 12 more that had been set aside as poorer tests. It grew a conducting nitride in 2 of 10 that did, and only from 450 °C. Of 28 that gave an oxide, another nitride or nothing, it wrongly grew the conductor in 11 (4 with that crowding), and nothing in 14. With O₂ or O₃ as the only co-reactant, all 12 processes of Co, Cu, Ni and W really gave oxides, but it gave the metal in 7. It was off by a mean 122 K (23% of the absolute temperature; +89 K with its sign) in 11 lowest reported temperatures of growth, most of all on the nitrides, against 79 K for guessing their median. In 11 temperatures of decomposition, many only bounds and none on Cu or Ni, it was off by 264 K (51%; +264 K), or 135 K (26%; +84 K) with graphite, against 66 K. Those figures count as 650 °C the 2 that didn't grow below that, and the 7 that didn't decompose (1 with graphite)."], "members": [{"member": "Cu(111)", "note": "With shared crowding, 25 K. As the precursor lands, a ligand already lets go of much of its hold on the metal, so its binding includes that, and its first barriers aren't those of the whole molecule. Whether a search finds such a form is partly chance, and can make similar precursors' binding differ by over 2 eV. The precursor's carbon has no sink in the model's main runs, so any that stays shuts the face, and limits the growth by assumption. A lack of deposition by the precursor alone, or a window's upper end, is therefore no sign that it's stable. In the other limit, if its carbon can also become graphite with no barrier, which may be too easy, the precursor alone first goes on depositing at 125 °C in rev-vdW-DF2. Only bare C atoms and chains become graphite, so any other fragments can jam the face, and delay that by over 100 K.", "rev-vdW-DF2": 0.0, "r²SCAN+rVV10": 25.0, "optB88-vdW": 75.0, "RPBE": 0.0}, {"member": "η₂-CuAl(001)", "note": "Any metal from the precursor by itself grows at this compound face's rates, though it would soon cover the face, so such growth may be false. As the precursor lands, a ligand already lets go of much of its hold on the metal, so its binding includes that, and its first barriers aren't those of the whole molecule. Whether a search finds such a form is partly chance, and can make similar precursors' binding differ by over 2 eV. The precursor's carbon has no sink in the model's main runs, so any that stays shuts the face, and limits the growth by assumption. A lack of deposition by the precursor alone, or a window's upper end, is therefore no sign that it's stable. In the other limit, if its carbon can also become graphite with no barrier, which may be too easy, the precursor alone first goes on depositing at 225 °C in rev-vdW-DF2. Only bare C atoms and chains become graphite, so any other fragments can jam the face, and delay that by over 100 K. Growth counts as self-limited at 250 to 300 °C in rev-vdW-DF2; 250 to 325 °C in optB88-vdW, though it's unlimited at a lower temperature. Only thresholds tell the two apart, so it may still rise in step with the dose. In rev-vdW-DF2 at 300 °C a dose converts or removes nearly all of the main solid in the one layer within reach, so with a deeper reach it might go on. Near or below the simulated amounts of CH3*, DFT's layers rebuild the face or react, so their saturation is unsure, and a real face may go on reacting.", "rev-vdW-DF2": 0.0, "r²SCAN+rVV10": 0.0, "optB88-vdW": 0.0, "RPBE": 0.0}, {"member": "θ-CuAl₂(001)", "note": "Any metal from the precursor by itself grows at this compound face's rates, though it would soon cover the face, so such growth may be false. As the precursor lands, a ligand already lets go of much of its hold on the metal, so its binding includes that, and its first barriers aren't those of the whole molecule. Whether a search finds such a form is partly chance, and can make similar precursors' binding differ by over 2 eV. The precursor's carbon has no sink in the model's main runs, so any that stays shuts the face, and limits the growth by assumption. A lack of deposition by the precursor alone, or a window's upper end, is therefore no sign that it's stable. In the other limit, if its carbon can also become graphite with no barrier, which may be too easy, the precursor alone first goes on depositing at 625 °C in rev-vdW-DF2. Only bare C atoms and chains become graphite, so any other fragments can jam the face, and delay that by over 100 K. Near or below the simulated amounts of Cu* and N*, DFT's layers rebuild the face or react, so their saturation is unsure, and a real face may go on reacting.", "rev-vdW-DF2": 0.0, "r²SCAN+rVV10": 0.0, "optB88-vdW": 0.0, "RPBE": 0.0}, {"member": "θ-CuAl₂(101)", "note": "Any metal from the precursor by itself grows at this compound face's rates, though it would soon cover the face, so such growth may be false. As the precursor lands, a ligand already lets go of much of its hold on the metal, so its binding includes that, and its first barriers aren't those of the whole molecule. Whether a search finds such a form is partly chance, and can make similar precursors' binding differ by over 2 eV. The precursor's carbon has no sink in the model's main runs, so any that stays shuts the face, and limits the growth by assumption. A lack of deposition by the precursor alone, or a window's upper end, is therefore no sign that it's stable. In the other limit, if its carbon can also become graphite with no barrier, which may be too easy, the precursor alone first goes on depositing at 400 °C in rev-vdW-DF2. Only bare C atoms and chains become graphite, so any other fragments can jam the face, and delay that by over 100 K. Growth counts as self-limited at 300 °C in RPBE, though it's unlimited at a lower temperature. Only thresholds tell the two apart, so it may still rise in step with the dose. At 100 °C in rev-vdW-DF2, where no growth is given, Cu starts to deposit within 200 more cycles, though perhaps not as the pure film. A functional was run so long at one temperature at most, so growth may start late at others too. At 325 °C in rev-vdW-DF2; 250 °C in optB88-vdW the cycles don't settle, but swing, and their mean is given. Such swings need the model's uniform layer, and may not be real. In rev-vdW-DF2 at 300 to 350 and 400 °C a dose converts or removes nearly all of the main solid in the one layer within reach, so with a deeper reach it might go on. Near or below the simulated amounts of Cu*, Me-amd*, C* and N*, DFT's layers rebuild the face or react, so their saturation is unsure, and a real face may go on reacting.", "rev-vdW-DF2": 0.0, "r²SCAN+rVV10": 0.0, "optB88-vdW": 0.0, "RPBE": 0.0}], "agreement": {"margin": 25.0, "all methods but RPBE": {"on_each_member's_sign": {"agree": 0, "disagree": 0, "too_close_to_tell": 4}, "on_each_pair's_order": {"agree": 0, "disagree": 0, "too_close_to_tell": 6}}, "all methods": {"on_each_member's_sign": {"agree": 0, "disagree": 0, "too_close_to_tell": 4}, "on_each_pair's_order": {"agree": 0, "disagree": 0, "too_close_to_tell": 6}}, "r²SCAN+rVV10 against rev-vdW-DF2": {"on_each_member's_sign": {"agree": 0, "disagree": 0, "too_close_to_tell": 4}, "on_each_pair's_order": {"agree": 0, "disagree": 0, "too_close_to_tell": 6}, "mean_difference": 6.25, "mean_absolute_difference_as_percent_of_the_mean_size": null, "mean_absolute_difference_in_changes_between_members_as_percent_of_their_mean_size": null}, "optB88-vdW against rev-vdW-DF2": {"on_each_member's_sign": {"agree": 0, "disagree": 0, "too_close_to_tell": 4}, "on_each_pair's_order": {"agree": 0, "disagree": 0, "too_close_to_tell": 6}, "mean_difference": 18.8, "mean_absolute_difference_as_percent_of_the_mean_size": null, "mean_absolute_difference_in_changes_between_members_as_percent_of_their_mean_size": null}, "RPBE against rev-vdW-DF2": {"on_each_member's_sign": {"agree": 0, "disagree": 0, "too_close_to_tell": 4}, "on_each_pair's_order": {"agree": 0, "disagree": 0, "too_close_to_tell": 6}, "mean_difference": 0.0, "mean_absolute_difference_as_percent_of_the_mean_size": null, "mean_absolute_difference_in_changes_between_members_as_percent_of_their_mean_size": null}}}]}